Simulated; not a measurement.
{"formula": "PdIn4Ga", "space_group": "I4_1/amd", "property": "Bader charges", "method": {"name": "r²SCAN, with Bader's analysis of the density", "program": "our DFT code", "known_error": "In our tests on over 100 crystals, our DFT code's and VASP's mean charges of an element differed by 0.01 e in the median, and by about 0.3 e at most, in perchlorates, where our DFT code's match a calculation with all the electrons."}, "notes": ["A Bader charge is not an oxidation state: in a salt it's usually smaller, and in an alloy it also counts how the atoms share the space.", "Our own script averages the atoms' charges, and gives any maximum of the density on a bond between two like atoms of a non-metal or metalloid to those atoms.", "Electrons between the atoms, as in an electride, count as an atom's unless the density has a maximum there."], "structure": {"origin_choice": 2, "cell": {"a": 6.539, "c": 12.973}, "sites": [["Pd", "4a", 0, 0.75, 0.125], ["In", "16f", 0.2397, 0, 0], ["Ga", "4b", 0, 0.25, 0.375]], "relaxed_in": "r²SCAN", "starting_structure": "a guess, made by putting other elements into another crystal's structure, and relaxing or resizing it with learned potentials"}, "values": {"mean_charges_e": {"Pd": -0.88, "In": 0.33, "Ga": -0.42}, "mean_basin_volumes_Å3": {"Pd": 22.3, "In": 23.7, "Ga": 21.4}}, "ground_state": {"method": "r²SCAN", "program": "our DFT code", "energy_above_hull_meV_per_atom": 0, "magnetic_order": "none"}, "run_times": {"this_property": ["Our DFT code, r²SCAN single point with Bader charges (12 atoms, 392 k-points): 28 s on 4 vCPUs (AMD EPYC)."]}}